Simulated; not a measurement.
{"title": "Ir dissolved in Ti₂AlN", "series": ["Guests in Ti₂AlN, between the sites", "Guests in Ti₂AlN, on the Al site", "Guests in Ti₂AlN, on the N site", "Guests in Ti₂AlN, on the Ti site", "Ir in conducting nitrides, between the sites", "Ir in conducting nitrides, on a metal's site", "Ir in conducting nitrides, on a non-metal's site"], "method": "Plane-wave PAW DFT in our DFT code, in a neutral periodic cell of the ideal crystal, of fixed size, at 0 K, with no zero-point energy or spin–orbit coupling. The learned potential PET-OMat-S 1.0 proposed starting structures, and gives none of the values. r²SCAN relaxed them with quicker settings: a 2×2×2 k-mesh, a smearing of 0.2 eV, coarser grids, larger cores for a host's late metals, and plane waves that fade out around 390 eV. r²SCAN's energies are single points at those structures, on a 6×6×5 mesh (interpolated from a coarser one) with that cutoff at 570 eV and a search for lower electronic and magnetic states, and are extrapolated from a smearing of 0.1 eV to none. PBEsol, RPBE and optB86b-vdW gave single points on the coarse mesh, with spin only where r²SCAN has moments and with those structures stretched to each one's own lattice, and take r²SCAN's correction for the mesh.", "definitions": "A solution energy is that of putting one guest atom in the crystal, and is positive where that costs energy. The guest comes from face-centred cubic Ir. A removed host atom joins its own pure element (hexagonal close-packed Ti; face-centred cubic Al; N₂ gas), so energies for different sites aren't for one equilibrium. A relaxation volume is by how much the defect would swell the crystal at a fixed shape (which the bulk modulus also assumes), from the cell's pressure. The strain energy is roughly what that swelling would take off the solution energy, and hasn't been taken off.", "known_errors": "These solution energies haven't been checked against measurements. In tests, a final mesh 1.6 times as dense moved 9 solution energies by 0.03 eV on average (0.9% of their size, and 0.06 eV at most). Cells of twice the size moved 15 solution energies by 0.05 eV on average (1.4% of their size, and 0.19 eV at most). VASP in our DFT code's place moved 9 solution energies by 0.01 eV on average (0.3% of their size, and 0.03 eV at most).", "host": {"name": "Ti₂AlN", "structure": "layered MAX phase", "space_group": "P6_3/mmc (194)", "r²SCAN lattice constants, Å": [2.977, 2.977, 13.621], "r²SCAN bulk modulus, GPa": 167, "supercell": "128 sites, at least 11.91 Å from their images", "formation energy, eV per atom": {"r²SCAN": -1.3, "PBEsol": -1.29, "RPBE": -1.07, "optB86b-vdW": -1.28}, "r²SCAN mean Bader charges, e": {"Ti": 1.36, "Al": -0.84, "N": -1.88}}, "sites": {"on the Ti site": {"solution energy, eV": {"against pure Ti": {"r²SCAN": 2.44, "PBEsol": 2.56, "RPBE": 2.34, "optB86b-vdW": 2.45}}, "agreement": "r²SCAN, PBEsol, RPBE and optB86b-vdW put it from 2.34 to 2.56 eV, a spread of 9% of r²SCAN's value.", "in r²SCAN": {"guest's nearest atoms' distances, Å": {"N": [2.34, 2.35, 2.35], "Al": [2.54, 2.54, 2.54], "Ti": [2.99, 2.99, 2.99, 2.99, 2.99, 2.99]}, "guest's Bader charge, e": -2.1, "guest's Bader volume, Å³": 26.0, "guest's moment, μB": 0.0, "relaxation volume, Å³": -1.5, "those distances in the perfect crystal, Å": {"N": [2.08, 2.08, 2.08]}, "guest's distance from the site, Å": 0.37, "largest move of a host atom, Å": 0.06, "strain energy of the fixed cell, eV": 0.0, "atoms around the guest (x y z from it, Å)": "N 0.00 1.76 1.55; N -1.52 -0.88 1.55; N 1.52 -0.89 1.55; Al 1.48 0.85 -1.88; Al -1.48 0.85 -1.88; Al 0.00 -1.71 -1.88; Ti -2.96 -0.01 0.38; Ti -1.47 2.57 0.38; Ti 1.47 2.57 0.38; Ti -1.49 -2.56 0.38; Ti 2.97 -0.01 0.38; Ti 1.49 -2.56 0.38; Ti 1.46 0.84 2.67; Ti -1.47 0.84 2.67; Ti -0.01 -1.70 2.67"}}, "on the Al site": {"solution energy, eV": {"against pure Al": {"r²SCAN": -0.32, "PBEsol": -0.16, "RPBE": -0.25, "optB86b-vdW": -0.21}}, "agreement": "r²SCAN, PBEsol, RPBE and optB86b-vdW put it from -0.32 to -0.16 eV, a spread of 50% of r²SCAN's value.", "in r²SCAN": {"guest's nearest atoms' distances, Å": {"Ti": [2.82, 2.82, 2.82, 2.83, 2.83, 2.83], "Al": [2.87, 2.87, 2.88, 2.88, 2.88, 2.88]}, "guest's Bader charge, e": -3.01, "guest's Bader volume, Å³": 30.5, "guest's moment, μB": 0.0, "relaxation volume, Å³": -1.8, "those distances in the perfect crystal, Å": {"Ti": [2.82, 2.82, 2.82, 2.82, 2.82, 2.82], "Al": [2.98, 2.98, 2.98, 2.98, 2.98, 2.98]}, "guest's distance from the site, Å": 0.0, "largest move of a host atom, Å": 0.11, "strain energy of the fixed cell, eV": 0.0, "atoms around the guest (x y z from it, Å)": "Ti -1.46 -0.85 2.25; Ti -1.46 -0.85 -2.25; Ti 1.48 -0.85 2.25; Ti 0.01 1.70 2.25; Ti 1.48 -0.85 -2.26; Ti 0.01 1.70 -2.26; Al 1.42 -2.50 0.00; Al -1.45 2.48 0.00; Al -1.42 -2.50 0.00; Al -2.88 0.02 0.00; Al 2.88 0.03 0.00; Al 1.46 2.48 0.00"}}, "on the N site": {"solution energy, eV": {"against pure N": {"r²SCAN": 7.73, "PBEsol": 7.86, "RPBE": 6.65, "optB86b-vdW": 7.67}}, "agreement": "r²SCAN, PBEsol, RPBE and optB86b-vdW put it from 6.65 to 7.86 eV, a spread of 16% of r²SCAN's value.", "in r²SCAN": {"guest's nearest atoms' distances, Å": {"Ti": [2.24, 2.24, 2.24], "Al": [2.69, 2.69, 2.7]}, "guest's Bader charge, e": -3.0, "guest's Bader volume, Å³": 27.5, "guest's moment, μB": 0.0, "relaxation volume, Å³": 24.9, "those distances in the perfect crystal, Å": {"Ti": [2.08, 2.08, 2.08, 2.08, 2.08, 2.08]}, "guest's distance from the site, Å": 1.33, "largest move of a host atom, Å": 0.53, "strain energy of the fixed cell, eV": 0.19, "atoms around the guest (x y z from it, Å)": "Ti -1.93 -1.12 -0.11; Ti 0.01 2.24 -0.11; Ti 1.94 -1.11 -0.11; Al -1.48 0.86 2.08; Al 0.00 -1.71 2.08; Al 1.49 0.86 2.08; Ti -1.48 0.86 -2.43; Ti 0.01 -1.72 -2.43; Ti 1.50 0.86 -2.43; N -3.04 0.00 -1.36; N -1.52 -2.63 -1.36; N -1.51 2.64 -1.35; N 1.54 -2.63 -1.35; N 1.53 2.64 -1.36; N 3.05 0.00 -1.36; Ti -2.98 1.72 -0.19; Ti 0.01 -3.44 -0.19; Ti 2.99 1.73 -0.19"}}, "added, as an interstitial": {"solution energy, eV": {"r²SCAN": 0.62, "PBEsol": 0.96, "RPBE": 0.75, "optB86b-vdW": 0.8}, "agreement": "r²SCAN, PBEsol, RPBE and optB86b-vdW put it from 0.62 to 0.96 eV, a spread of 55% of r²SCAN's value.", "in r²SCAN": {"form": "The guest lies off the sites, 0.98 Å from the nearest. Empty or shared site: Al (1.0 Å from the guest). An atom of Al lies off the sites, 2.28 Å from the guest.", "guest's nearest atoms' distances, Å": {"Al": [2.28, 2.37, 2.51, 2.73], "Ti": [2.58, 2.58, 2.86, 2.86]}, "guest's moment, μB": 0.0, "relaxation volume, Å³": 12.4, "atoms around the guest (x y z from it, Å)": "Al 1.53 -1.69 0.00; Al -1.43 1.90 0.00; Al 1.84 1.71 0.00; Ti -1.25 -0.05 2.26; Ti -1.25 -0.05 -2.26; Al -2.57 -0.93 0.00; Ti 1.78 -0.07 -2.24; Ti 1.78 -0.07 2.24; Ti 0.25 2.46 -2.20; Ti 0.25 2.46 2.21; Ti 0.27 -2.67 2.20; Ti 0.27 -2.67 -2.20", "strain energy of the fixed cell, eV": 0.05}}}, "run_times": ["r²SCAN relaxation of the perfect supercell, in our DFT code (128 atoms): 70 s on 16 vCPUs (AMD EPYC).", "r²SCAN single points at the full cutoff, on the fine mesh with a search for lower electronic states, and on the coarse mesh, in our DFT code, 8 runs (128 to 129 atoms): 40 to 50 s each on one H100.", "single points in PBEsol, RPBE, optB86b-vdW, in our DFT code, 5 runs (128 to 129 atoms): 12 to 29 s each on one H100.", "relaxations of a reference crystal or molecule in each functional, in our DFT code, 10 runs (1 to 8 atoms): 6 to 54 s each on 8 vCPUs (AMD EPYC).", "a search for single sites' forms with the learned potential PET-OMat-S 1.0, which only proposes structures, 3 runs (128 atoms): 77 to 125 s each on 4 vCPUs (AMD EPYC).", "r²SCAN relaxations of one site, in our DFT code, 3 runs (128 atoms): 351 to 696 s each on 8 vCPUs (AMD EPYC 9755, Intel Xeon 6975P-C).", "a search for forms and paths with the learned potential PET-OMat-S 1.0, which only proposes structures (129 atoms): 1,314 s on 8 vCPUs (AMD EPYC).", "a stretch of the search for the lowest path, which is many r²SCAN relaxations and elastic bands, in our DFT code (129 atoms): 311 s on one H100."]}